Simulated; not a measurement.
{"series": "Selective deposition: MoO₂Cl₂ [dichlorodioxomolybdenum] on a layer of EtI [iodoethane] on each surface", "what_changes": "the surface", "about": "These values are gathered from the members' own records, and the series may have further members that aren't given here. A pair of members is compared in the methods that have both. The methods disagree on it if two put it in opposite orders, each by more than any stated margin, and it's otherwise too close to tell if one is within that margin. Signs are counted likewise. A percentage is null where the mean size is within the margin. Agreement between methods doesn't show that they're right.", "quantities": [{"quantity": "the whole precursor's adsorption energy on the full layer, in eV", "methods_and_checks": ["Plane-wave PAW DFT on slabs in the DFT code. Learned potentials proposed the structures, r²SCAN+rVV10 converged them, and any other method is a single point on those. Energies have no zero-point terms. Each member has the fastest of its searched reactions, by transition-state theory at 250 °C and 10 Pa, so the sort can change along the series. A product can fall back until its by-product leaves, or until a further step uses it up, which is assumed to take a second. An H atom that splits off an arriving molecule on a metal is assumed not to return. The layer is one packing in a small periodic cell, on an ideal slab, and a missing molecule repeats in every cell. A real layer has a range of gaps, and boundaries and dirt, and can spread aside to make room. A co-reactant can also change it, as by hydrolysing a silane's remaining ligands. So these numbers don't say whether a real film grows. No barrier in a layer has been checked against a measurement. Forty cases on layers were searched again, from another seed and with twice the effort. In r²SCAN+rVV10, 76 bound states moved by 0.06 eV on average (5% of the binding), and three were lower by 0.2 to 0.9 eV. 126 reactions' tops moved by 0.15 eV (13% of their mean distance from the gas's level): 12 were lower by 0.2 to 1.3 eV, and 14 higher by 0.2 to 1.0. So the fastest rate at 250 °C moved over a hundredfold on 17 of 75 faces. Both searches share their potentials and their rules for sites, and can miss the same path. These are calculated steps on ideal slabs, and no forecast of whether or where a film grows, even where the methods agree. A rule that we built on such steps called 22 of 50 published cases of selective deposition rightly (44%), where always saying “no selectivity” gets 25."], "members": [{"member": "amorphous Al₂O₃ with 7.2 OH per nm²", "r²SCAN+rVV10": -1.0, "rev-vdW-DF2": -0.78, "optB88-vdW": -1.04, "HSE06-D3(BJ)": -1.06, "ωB97M-V": -1.07}, {"member": "bare Mo(110)", "r²SCAN+rVV10": -2.76, "rev-vdW-DF2": -2.45, "optB88-vdW": -2.54}, {"member": "bare TiN(100)", "r²SCAN+rVV10": -3.67, "rev-vdW-DF2": -3.13, "optB88-vdW": -3.35}], "agreement": {"margin": 0.1, "all methods": {"on_each_member's_sign": {"agree": 3, "disagree": 0}, "on_each_pair's_order": {"agree": 3, "disagree": 0}}, "rev-vdW-DF2 against r²SCAN+rVV10": {"on_each_member's_sign": {"agree": 3, "disagree": 0}, "on_each_pair's_order": {"agree": 3, "disagree": 0}, "mean_difference": 0.357, "mean_absolute_difference_as_percent_of_the_mean_size": 14.4, "mean_absolute_difference_in_changes_between_members_as_percent_of_their_mean_size": 12.0}, "optB88-vdW against r²SCAN+rVV10": {"on_each_member's_sign": {"agree": 3, "disagree": 0}, "on_each_pair's_order": {"agree": 3, "disagree": 0}, "mean_difference": 0.167, "mean_absolute_difference_as_percent_of_the_mean_size": 7.8, "mean_absolute_difference_in_changes_between_members_as_percent_of_their_mean_size": 13.5}}}, {"quantity": "the energy of the fastest reaction's top on the full layer, from the reactants, in eV", "methods_and_checks": ["Plane-wave PAW DFT on slabs in the DFT code. Learned potentials proposed the structures, r²SCAN+rVV10 converged them, and any other method is a single point on those. Energies have no zero-point terms. Each member has the fastest of its searched reactions, by transition-state theory at 250 °C and 10 Pa, so the sort can change along the series. A product can fall back until its by-product leaves, or until a further step uses it up, which is assumed to take a second. An H atom that splits off an arriving molecule on a metal is assumed not to return. The layer is one packing in a small periodic cell, on an ideal slab, and a missing molecule repeats in every cell. A real layer has a range of gaps, and boundaries and dirt, and can spread aside to make room. A co-reactant can also change it, as by hydrolysing a silane's remaining ligands. So these numbers don't say whether a real film grows. No barrier in a layer has been checked against a measurement. Forty cases on layers were searched again, from another seed and with twice the effort. In r²SCAN+rVV10, 76 bound states moved by 0.06 eV on average (5% of the binding), and three were lower by 0.2 to 0.9 eV. 126 reactions' tops moved by 0.15 eV (13% of their mean distance from the gas's level): 12 were lower by 0.2 to 1.3 eV, and 14 higher by 0.2 to 1.0. So the fastest rate at 250 °C moved over a hundredfold on 17 of 75 faces. Both searches share their potentials and their rules for sites, and can miss the same path. These are calculated steps on ideal slabs, and no forecast of whether or where a film grows, even where the methods agree. A rule that we built on such steps called 22 of 50 published cases of selective deposition rightly (44%), where always saying “no selectivity” gets 25."], "members": [{"member": "amorphous Al₂O₃ with 7.2 OH per nm²", "note": "O–H* + MoO₂Cl₂ → O–MoO₂Cl* + HCl. Somewhere on its path other bonds changed too, or an inhibitor was pushed up.", "r²SCAN+rVV10": -0.54, "rev-vdW-DF2": -0.28, "optB88-vdW": -0.54, "HSE06-D3(BJ)": -0.53, "ωB97M-V": -0.52}, {"member": "bare Mo(110)", "note": "MoO₂Cl₂ → MoO₂Cl* + Cl*. Its top is a constrained structure, and no saddle. Somewhere on its path inhibitors have moved across the face, with no barrier calculated for that.", "r²SCAN+rVV10": -2.83, "rev-vdW-DF2": -2.42, "optB88-vdW": -2.45}, {"member": "bare TiN(100)", "note": "MoO₂Cl₂ → MoO₂Cl* + Cl*.", "r²SCAN+rVV10": -3.24, "rev-vdW-DF2": -2.64, "optB88-vdW": -2.89}], "agreement": {"margin": 0.1, "all methods": {"on_each_member's_sign": {"agree": 3, "disagree": 0}, "on_each_pair's_order": {"agree": 3, "disagree": 0}}, "rev-vdW-DF2 against r²SCAN+rVV10": {"on_each_member's_sign": {"agree": 3, "disagree": 0}, "on_each_pair's_order": {"agree": 3, "disagree": 0}, "mean_difference": 0.423, "mean_absolute_difference_as_percent_of_the_mean_size": 19.2, "mean_absolute_difference_in_changes_between_members_as_percent_of_their_mean_size": 12.6}, "optB88-vdW against r²SCAN+rVV10": {"on_each_member's_sign": {"agree": 3, "disagree": 0}, "on_each_pair's_order": {"agree": 3, "disagree": 0}, "mean_difference": 0.243, "mean_absolute_difference_as_percent_of_the_mean_size": 11.0, "mean_absolute_difference_in_changes_between_members_as_percent_of_their_mean_size": 14.1}}}, {"quantity": "the whole precursor's adsorption energy on the layer with one molecule missing, in eV", "methods_and_checks": ["Plane-wave PAW DFT on slabs in the DFT code. Learned potentials proposed the structures, r²SCAN+rVV10 converged them, and any other method is a single point on those. Energies have no zero-point terms. Each member has the fastest of its searched reactions, by transition-state theory at 250 °C and 10 Pa, so the sort can change along the series. A product can fall back until its by-product leaves, or until a further step uses it up, which is assumed to take a second. An H atom that splits off an arriving molecule on a metal is assumed not to return. The layer is one packing in a small periodic cell, on an ideal slab, and a missing molecule repeats in every cell. A real layer has a range of gaps, and boundaries and dirt, and can spread aside to make room. A co-reactant can also change it, as by hydrolysing a silane's remaining ligands. So these numbers don't say whether a real film grows. No barrier in a layer has been checked against a measurement. Forty cases on layers were searched again, from another seed and with twice the effort. In r²SCAN+rVV10, 76 bound states moved by 0.06 eV on average (5% of the binding), and three were lower by 0.2 to 0.9 eV. 126 reactions' tops moved by 0.15 eV (13% of their mean distance from the gas's level): 12 were lower by 0.2 to 1.3 eV, and 14 higher by 0.2 to 1.0. So the fastest rate at 250 °C moved over a hundredfold on 17 of 75 faces. Both searches share their potentials and their rules for sites, and can miss the same path. These are calculated steps on ideal slabs, and no forecast of whether or where a film grows, even where the methods agree. A rule that we built on such steps called 22 of 50 published cases of selective deposition rightly (44%), where always saying “no selectivity” gets 25."], "members": [{"member": "amorphous Al₂O₃ with 7.2 OH per nm²", "r²SCAN+rVV10": -1.18, "rev-vdW-DF2": -0.84, "optB88-vdW": -1.07, "HSE06-D3(BJ)": -1.22, "ωB97M-V": -1.23}, {"member": "bare Mo(110)", "r²SCAN+rVV10": -3.75, "rev-vdW-DF2": -3.3, "optB88-vdW": -3.33}, {"member": "bare TiN(100)", "r²SCAN+rVV10": -4.53, "rev-vdW-DF2": -3.87, "optB88-vdW": -4.1}], "agreement": {"margin": 0.1, "all methods": {"on_each_member's_sign": {"agree": 3, "disagree": 0}, "on_each_pair's_order": {"agree": 3, "disagree": 0}}, "rev-vdW-DF2 against r²SCAN+rVV10": {"on_each_member's_sign": {"agree": 3, "disagree": 0}, "on_each_pair's_order": {"agree": 3, "disagree": 0}, "mean_difference": 0.483, "mean_absolute_difference_as_percent_of_the_mean_size": 15.3, "mean_absolute_difference_in_changes_between_members_as_percent_of_their_mean_size": 9.6}, "optB88-vdW against r²SCAN+rVV10": {"on_each_member's_sign": {"agree": 3, "disagree": 0}, "on_each_pair's_order": {"agree": 3, "disagree": 0}, "mean_difference": 0.32, "mean_absolute_difference_as_percent_of_the_mean_size": 10.1, "mean_absolute_difference_in_changes_between_members_as_percent_of_their_mean_size": 9.6}}}, {"quantity": "the energy of the fastest reaction's top on the layer with one molecule missing, from the reactants, in eV", "methods_and_checks": ["Plane-wave PAW DFT on slabs in the DFT code. Learned potentials proposed the structures, r²SCAN+rVV10 converged them, and any other method is a single point on those. Energies have no zero-point terms. Each member has the fastest of its searched reactions, by transition-state theory at 250 °C and 10 Pa, so the sort can change along the series. A product can fall back until its by-product leaves, or until a further step uses it up, which is assumed to take a second. An H atom that splits off an arriving molecule on a metal is assumed not to return. The layer is one packing in a small periodic cell, on an ideal slab, and a missing molecule repeats in every cell. A real layer has a range of gaps, and boundaries and dirt, and can spread aside to make room. A co-reactant can also change it, as by hydrolysing a silane's remaining ligands. So these numbers don't say whether a real film grows. No barrier in a layer has been checked against a measurement. Forty cases on layers were searched again, from another seed and with twice the effort. In r²SCAN+rVV10, 76 bound states moved by 0.06 eV on average (5% of the binding), and three were lower by 0.2 to 0.9 eV. 126 reactions' tops moved by 0.15 eV (13% of their mean distance from the gas's level): 12 were lower by 0.2 to 1.3 eV, and 14 higher by 0.2 to 1.0. So the fastest rate at 250 °C moved over a hundredfold on 17 of 75 faces. Both searches share their potentials and their rules for sites, and can miss the same path. These are calculated steps on ideal slabs, and no forecast of whether or where a film grows, even where the methods agree. A rule that we built on such steps called 22 of 50 published cases of selective deposition rightly (44%), where always saying “no selectivity” gets 25."], "members": [{"member": "amorphous Al₂O₃ with 7.2 OH per nm²", "note": "O–H* + MoO₂Cl₂ → O–MoO₂Cl* + HCl, at another place. Somewhere on its path other bonds changed too, or an inhibitor was pushed up.", "r²SCAN+rVV10": -0.43, "rev-vdW-DF2": -0.21, "optB88-vdW": -0.43, "HSE06-D3(BJ)": -0.43, "ωB97M-V": -0.4}, {"member": "bare Mo(110)", "note": "MoO₂Cl₂ → MoO₂Cl* + Cl*. It's taken to have no barrier, which DFT didn't test. Somewhere on its path inhibitors have moved across the face, with no barrier calculated for that."}, {"member": "bare TiN(100)", "note": "MoO₂Cl₂ → MoO₂Cl* + Cl*.", "r²SCAN+rVV10": -3.26, "rev-vdW-DF2": -2.64, "optB88-vdW": -2.87}], "agreement": {"margin": 0.1, "all methods": {"on_each_member's_sign": {"agree": 2, "disagree": 0}, "on_each_pair's_order": {"agree": 1, "disagree": 0}}, "rev-vdW-DF2 against r²SCAN+rVV10": {"on_each_member's_sign": {"agree": 2, "disagree": 0}, "on_each_pair's_order": {"agree": 1, "disagree": 0}, "mean_difference": 0.42, "mean_absolute_difference_as_percent_of_the_mean_size": 22.8, "mean_absolute_difference_in_changes_between_members_as_percent_of_their_mean_size": 14.1}, "optB88-vdW against r²SCAN+rVV10": {"on_each_member's_sign": {"agree": 2, "disagree": 0}, "on_each_pair's_order": {"agree": 1, "disagree": 0}, "mean_difference": 0.195, "mean_absolute_difference_as_percent_of_the_mean_size": 10.6, "mean_absolute_difference_in_changes_between_members_as_percent_of_their_mean_size": 13.8}}}]}